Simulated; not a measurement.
{"formula": "CsCe2S6", "space_group": "Amm2", "property": "band gap", "method": {"name": "HSE06, without phonons or spin–orbit coupling", "program": "dft", "known_error": "We have no test on such magnets, and in our tests on 44 magnetic insulators of 3d metals HSE06 missed the measured gap by 0.7 eV on average."}, "notes": ["The least direct gap is taken within one spin.", "HSE06's band edges were sought on its k-mesh, at points where the ground state's bands lie at or near their edges, and where its own levels pointed to a narrower gap. So a place that symmetry doesn't fix is usually taken from those bands, and is only rough.", "Coordinates of k are in the reciprocal axes of the conventional cell.", "The remaining notes are on the crystal's structure and ground state.", "r²SCAN leaves the 4f electron of trivalent Ce at the Fermi level, which can make an insulator a metal. A partly filled 4f shell has several states in r²SCAN, and a calculation can end in one that is up to 0.1 eV per atom above the lowest.", "r²SCAN+rVV10 can give a metal moments that are too large, or that the real one lacks, and can choose the wrong order."], "caution": "The crystal's structure or ground state is in some doubt; see the notes after the results.", "values": {"band_gap_eV": 0.7, "gap_type": "indirect", "valence_top_at": "Γ", "conduction_bottom_at": "near k = (0.2, 0.5, 0.5)", "least_direct_gap_eV": 0.82, "least_direct_gap_at": "near k = (0, 0.12, 1)", "sizes_of_the_largest_moments_within_atomic_spheres_μB": {"Ce": 0.95}}, "structure": {"cell": {"a": 5.442, "b": 4.098, "c": 22.528}, "sites": [["Cs", "2a", 0, 0, 0], ["Ce", "2a", 0, 0, 0.1974], ["Ce", "2b", 0.5, 0, 0.8183], ["S", "2a", 0, 0, 0.7826], ["S", "2b", 0.5, 0, 0.2337], ["S", "4c", 0.1919, 0, 0.6206], ["S", "4c", 0.3089, 0, 0.3955]], "relaxed_in": "r²SCAN+rVV10", "starting_structure": "a guess, made by putting other elements into another crystal's structure, and relaxing or resizing it with learned potentials"}, "ground_state": {"method": "r²SCAN+rVV10", "program": "dft", "energy_above_hull_meV_per_atom": 0, "band_gap_eV": 0.0, "magnetic_order": "ferromagnetic", "kind_of_order_is_decided_in_this_method": false}, "notes_on_the_results": {"notes": ["Both edges belong to the majority spin.", "The structure was relaxed as a metal's, since r²SCAN+rVV10 leaves it no gap.", "The remaining notes are on the crystal's structure and ground state.", "The magnetic order is undecided, since the lowest states are too close to rank with confidence."]}, "run_times": {"this_property": ["HSE06 single point with band energies, 2 runs (9 atoms, 100 k-points, spin-polarised): 75 min (bands at 7 k-points) and 2.2 h (bands at 6 k-points) on 16 vCPUs (Intel Xeon).", "HSE06 single point with band energies (9 atoms, 100 k-points, bands at 6 k-points, spin-polarised): 28 min on 32 vCPUs (Intel Xeon).", "PBEsol+U single point, 2 runs (9 atoms, 15 k-points, spin-polarised): 47 s to 1.8 min each on 4 vCPUs (Intel Xeon).", "PBEsol+U search for the lowest filling of the orbitals (9 atoms, 15 k-points, spin-polarised, light settings): 71 s on 4 vCPUs (Intel Xeon).", "Together these used 70 vCPU-hours."]}}